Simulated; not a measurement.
{"formula": "SrGe2P2", "space_group": "P4_2mc", "property": "phonon spectrum", "method": {"name": "harmonic phonons by finite displacements in r²SCAN", "program": "The DFT code for the forces and phonopy 4.13 for the interpolation, with our own scripts for the force constants and sums", "known_error": "In our tests of r²SCAN on insulators without moments, the highest optical frequency at Γ, without any longitudinal shift, was typically 1.3% from the measured one (91 crystals) and the entropy at 298 K 1.2% (62), with nine in ten within about 6 and 4%, but one soft polar mode was 30% too low."}, "notes": ["The force constants are from frozen waves at 6 distinct wavevectors, on a superlattice that is at least 15 Å across.", "The LO–TO splitting is from Born charges and ε∞ found by perturbation theory with r²SCAN.", "The optical frequencies at Γ are without the shift of the longitudinal modes.", "The sums over the modes are given whether or not the crystal survives to each temperature, and leave out anharmonicity and thermal expansion.", "An instability between the calculated wavevectors could be missed, as could a weak one to a uniform strain.", "The Debye temperature is that of a Debye spectrum with the same mean frequency, and can lie far from the usual one, which rests on the sound waves.", "The dispersion's lines are in the reciprocal axes of the conventional cell, and run from Γ up to the wave that doubles the primitive cell. A point with * is interpolated, which is least sure for the lowest branches, and can make a real mode imaginary. At ζ = 0 the longitudinal modes have their shift for that direction."], "values": {"has_imaginary_modes": false, "highest_frequency_cm-1": 385, "optical_frequencies_at_gamma_cm-1": [56, 56, 63, 63, 70, 72, 73, 80, 80, 85, 85, 86, 97, 100, 100, 100, 113, 113, 128, 128, 134, 141, 146, 150, 157, 157, 159, 165, 165, 168, 175, 175, 180, 192, 209, 214, 224, 262, 262, 284, 290, 330, 330, 346, 347, 347, 348, 348, 349, 352, 353, 353, 356, 357, 367, 367, 369], "highest_longitudinal_frequency_at_gamma_cm-1": 380, "frequencies_at_zone_boundary_cm-1": {"X": [35, 43, 50, 55, 61, 66, 67, 69, 74, 76, 79, 81, 89, 92, 99, 100, 108, 110, 110, 114, 115, 119, 125, 138, 143, 147, 147, 152, 155, 156, 162, 162, 168, 178, 179, 189, 191, 206, 214, 227, 260, 267, 278, 285, 326, 337, 338, 340, 345, 348, 348, 349, 353, 353, 362, 363, 364, 365, 366, 385], "Z": [47, 47, 51, 51, 60, 60, 66, 66, 76, 76, 82, 82, 90, 90, 96, 96, 101, 101, 101, 101, 120, 120, 129, 129, 130, 130, 153, 153, 157, 157, 164, 164, 178, 178, 185, 185, 209, 209, 220, 220, 261, 261, 288, 288, 330, 330, 347, 347, 348, 348, 350, 350, 354, 354, 355, 355, 365, 365, 367, 367], "R": [52, 54, 56, 60, 63, 64, 67, 73, 74, 82, 84, 86, 87, 95, 98, 98, 101, 106, 110, 115, 121, 126, 127, 129, 137, 139, 142, 147, 154, 164, 166, 169, 171, 177, 180, 190, 194, 202, 216, 224, 259, 267, 277, 286, 326, 337, 338, 339, 341, 350, 350, 353, 354, 357, 360, 361, 362, 365, 370, 379], "M": [57, 57, 60, 61, 66, 69, 69, 72, 74, 83, 88, 88, 96, 97, 99, 99, 106, 106, 108, 111, 116, 125, 125, 133, 133, 145, 149, 156, 157, 161, 163, 163, 171, 179, 179, 180, 187, 200, 223, 223, 262, 266, 277, 277, 328, 331, 331, 336, 342, 342, 343, 354, 355, 362, 362, 364, 372, 372, 378, 378], "A": [63, 63, 64, 64, 70, 70, 79, 79, 83, 83, 90, 90, 95, 95, 97, 97, 101, 101, 106, 106, 127, 127, 132, 132, 138, 138, 152, 152, 165, 165, 169, 169, 171, 171, 178, 178, 190, 190, 221, 221, 264, 264, 276, 276, 331, 331, 334, 334, 341, 341, 350, 350, 363, 363, 367, 367, 368, 368, 372, 372]}, "dispersion_cm-1": {"(ζ, 0, 0)": {"ζ = 0": [0, 0, 0, 56, 56, 63, 66, 70, 72, 73, 80, 84, 85, 86, 88, 97, 100, 100, 102, 113, 114, 128, 129, 134, 141, 147, 150, 157, 159, 165, 165, 168, 173, 175, 176, 180, 192, 209, 214, 224, 263, 263, 284, 290, 330, 331, 346, 347, 347, 348, 349, 349, 352, 353, 356, 357, 358, 367, 369, 380], "ζ = 1/4*": [22, 27, 54, 56, 60, 63, 67, 70, 72, 73, 77, 79, 83, 87, 93, 97, 100, 106, 110, 111, 112, 126, 126, 141, 143, 144, 151, 154, 158, 162, 163, 165, 170, 173, 178, 184, 192, 210, 213, 225, 261, 264, 282, 287, 328, 333, 342, 344, 346, 347, 349, 350, 353, 353, 359, 361, 362, 365, 367, 383], "ζ = 1/2": [35, 43, 50, 55, 61, 66, 67, 69, 74, 76, 79, 81, 89, 92, 99, 100, 108, 110, 110, 114, 115, 119, 125, 138, 143, 147, 147, 152, 155, 156, 162, 162, 168, 178, 179, 189, 191, 206, 214, 227, 260, 267, 278, 285, 326, 337, 338, 340, 345, 348, 348, 349, 353, 353, 362, 363, 364, 365, 366, 385]}, "(ζ, ζ, 0)": {"ζ = 0": [0, 0, 0, 56, 56, 63, 66, 70, 72, 73, 80, 84, 85, 86, 88, 97, 100, 100, 102, 113, 114, 128, 129, 134, 141, 147, 150, 157, 159, 165, 165, 168, 173, 175, 176, 180, 192, 209, 214, 224, 263, 263, 284, 290, 330, 331, 346, 347, 347, 348, 349, 349, 352, 353, 356, 357, 358, 367, 369, 380], "ζ = 1/4*": [37, 50, 54, 58, 64, 67, 69, 72, 72, 75, 77, 81, 84, 91, 92, 98, 100, 108, 110, 114, 115, 123, 124, 138, 142, 147, 151, 154, 157, 162, 162, 166, 170, 175, 177, 184, 190, 206, 216, 224, 262, 263, 280, 284, 329, 331, 340, 340, 344, 345, 346, 352, 354, 356, 360, 362, 364, 366, 376, 379], "ζ = 1/2": [57, 57, 60, 61, 66, 69, 69, 72, 74, 83, 88, 88, 96, 97, 99, 99, 106, 106, 108, 111, 116, 125, 125, 133, 133, 145, 149, 156, 157, 161, 163, 163, 171, 179, 179, 180, 187, 200, 223, 223, 262, 266, 277, 277, 328, 331, 331, 336, 342, 342, 343, 354, 355, 362, 362, 364, 372, 372, 378, 378]}, "(0, 0, ζ)": {"ζ = 0": [0, 0, 0, 56, 56, 63, 63, 70, 72, 73, 80, 80, 85, 85, 93, 97, 100, 100, 100, 113, 113, 128, 128, 134, 141, 147, 150, 157, 157, 159, 165, 165, 175, 175, 180, 181, 209, 209, 214, 226, 263, 263, 284, 290, 330, 330, 346, 347, 347, 348, 348, 349, 353, 353, 356, 357, 366, 367, 367, 369], "ζ = 1/4*": [26, 26, 49, 56, 56, 62, 62, 72, 72, 74, 74, 82, 89, 89, 93, 96, 96, 97, 98, 117, 117, 129, 129, 131, 132, 136, 153, 155, 155, 159, 165, 165, 177, 177, 183, 183, 208, 209, 217, 224, 262, 262, 285, 289, 330, 330, 347, 348, 348, 348, 348, 349, 354, 354, 355, 356, 366, 366, 366, 368], "ζ = 1/2": [47, 47, 51, 51, 60, 60, 66, 66, 76, 76, 82, 82, 90, 90, 96, 96, 101, 101, 101, 101, 120, 120, 129, 129, 130, 130, 153, 153, 157, 157, 164, 164, 178, 178, 185, 185, 209, 209, 220, 220, 261, 261, 288, 288, 330, 330, 347, 347, 348, 348, 350, 350, 354, 354, 355, 355, 365, 365, 367, 367]}}, "density_of_states": {"bin_width_cm-1": 20, "percent_of_modes": [0, 1, 5, 11, 10, 8, 7, 7, 9, 4, 3, 2, 0, 4, 2, 0, 5, 12, 8, 1]}, "mean_frequency_cm-1": 194, "mean_frequency_by_element_cm-1": {"Sr": 86, "Ge": 190, "P": 251}, "debye_temperature_of_the_mean_frequency_K": 371, "widest_gap_cm-1": 36, "branch_groups": [{"branches": 40, "range_cm-1": [0, 227], "kinetic_energy_percent": {"Ge": 41, "Sr": 30, "P": 29}}, {"branches": 2, "range_cm-1": [259, 267], "kinetic_energy_percent": {"Ge": 84, "P": 16}}, {"branches": 2, "range_cm-1": [276, 290], "kinetic_energy_percent": {"Ge": 94}}, {"branches": 16, "range_cm-1": [326, 385], "kinetic_energy_percent": {"P": 75, "Ge": 25}}], "zero_point_energy_meV_per_atom": 36.0, "vibrational_free_energy_meV_per_atom": {"50 K": 35, "100 K": 31, "200 K": 13, "298 K": -16, "600 K": -146, "1000 K": -377}, "vibrational_entropy_J_per_K_mol_atoms": {"50 K": 3.9, "100 K": 11.4, "200 K": 23.7, "298 K": 32.4, "600 K": 49.0, "1000 K": 61.6}, "isochoric_heat_capacity_J_per_K_mol_atoms": {"50 K": 7.4, "100 K": 14.4, "200 K": 20.7, "298 K": 22.8, "600 K": 24.4, "1000 K": 24.7}, "isochoric_specific_heat_at_298_K_J_per_g_K": 0.386, "mean_on_site_force_constant_N_per_m": {"Sr": 43, "Ge": 196, "P": 135}, "rms_displacement_along_one_axis_at_298_K_Å": {"Sr": 0.124, "Ge": 0.089, "P": 0.101}, "rms_displacement_along_one_axis_at_0_K_Å": {"Sr": 0.05, "Ge": 0.041, "P": 0.054}, "rms_displacement_by_axis_at_298_K_Å": {"Sr": {"c": 0.121, "perpendicular to c": 0.126}, "Ge": {"c": 0.09, "perpendicular to c": 0.089}, "P": {"c": 0.11, "perpendicular to c": 0.096}}}, "structure": {"cell": {"a": 7.532, "c": 8.321}, "sites": [["Sr", "2a", 0, 0, 0], ["Sr", "2c", 0, 0.5, 0.0297], ["Ge", "4e", 0.1655, 0.5, 0.6195], ["Ge", "4e", 0.3301, 0.5, 0.3674], ["P", "8f", 0.2302, 0.2433, 0.7603]], "relaxed_in": "r²SCAN", "starting_structure": "a guess, made by putting other elements into another crystal's structure, and relaxing or resizing it with learned potentials"}, "ground_state": {"method": "r²SCAN", "program": "dft", "energy_above_hull_meV_per_atom": 21, "magnetic_order": "none"}, "notes_on_the_results": {"notes": ["The zone's boundary is listed only where a wave doubles the cell. The softest mode there has 55% of its kinetic energy on Ge, 27% on Sr and 18% on P, and moves the atoms mostly perpendicular to c. Sr moves furthest.", "The remaining notes are on the crystal's structure and ground state.", "At its size, the gap in r²SCAN is typically 20 to 40% too narrow, by our tests, and can be under half the real one."]}, "run_times": {"this_property": ["r²SCAN single point (20 atoms, 128 k-points): 2.0 min on 4 vCPUs (Intel Xeon).", "r²SCAN single point, 79 runs: from 34 s (20 atoms, 128 k-points) to 3.4 min (40 atoms, 64 k-points) on 16 vCPUs, summing to 2.1 h.", "r²SCAN DFPT permittivity and Born charges with their ground state (20 atoms, 48 k-points, 6×6×6 k-mesh for the density and further k-points of its own for the field's response): 3.2 min on 16 vCPUs (Intel Xeon).", "phonopy, phonon spectrum and thermal properties from given force constants (20 atoms): 3 s on 4 vCPUs (AMD EPYC).", "phonopy, phonon density of states from given force constants (20 atoms): 2 s on 4 vCPUs (AMD EPYC).", "phonopy, phonon dispersion from given force constants (20 atoms): 2 s on 4 vCPUs (AMD EPYC).", "Together these used 35 vCPU-hours."]}}